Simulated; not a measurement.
{"material": "P-3m1 Ba₅Ta₄O₁₅(0001) on P6₃/mmc InGaO₃(0001)", "family": "junctions of semiconductors and insulators", "design": {"substrate": "InGaO3", "film": "Ba5Ta4O15", "fit": 1}, "method": "One abrupt interface between two stoichiometric slabs in vacuum, at 0 K, with the film strained to the substrate. Indices are on the axes of each space group's standard setting. Each crystal was relaxed beforehand in r²SCAN+rVV10 in VASP. The learned potential PET-MAD ranked its faces and endings, and with D3 chose the arrangement, and but for magnetic metals and some other magnets set the film's thinning and inner displacements and each slab's far face, which DFT holds as they are. r²SCAN+rVV10 in our DFT code (PAW, 480 eV, dipole correction) relaxed up to 6 Å on each side of the interface, and the same atoms of each slab alone, for up to three pairs of endings. The values are those of the pair with the highest work of separation less the cost of its two cuts, which is the potential's less what the bare slabs gain in DFT. Band edges are those of the unstrained bulk crystals in HSE06, plus any spin–orbit shift from r²SCAN in VASP, lined up by the atoms' potentials in each slab's middle, and followed to the interface along any field there.", "check_against_measurements": {"summary": "The valence offsets were compared with published measurements on 103 pairs, whatever face was measured, and the conduction offsets on 40, many of them derived from measured gaps. They were 0.91 and 0.93 eV off (root mean square). Half of the valence offsets were within 0.38 eV, but 19 missed by over 1 eV, and the worst by 3.9 eV. Sorted afterwards, those with a face that is said to be made neutral by a partly filled plane, or with a warning of a field, did no better than predicting no change, and those with a gap of over 6 eV were about 1.2 eV off. The work and the dipole are unchecked. About a fifth of the library was added after this comparison: most of its magnets, ordered alloys and semimetals, every crystal of over 24 atoms, and those with Pr, Nd or a noble gas.", "properties": {"valence offset": {"bar": "missed, with a mean error in a change of 0.92 eV, against a bar of 0.35 and 1.76 for predicting no change", "least_change_taken_as_resolved": "0.95 eV"}, "conduction offset": {"bar": "missed, with a mean error in a change of 0.70 eV, against a bar of 0.35 and 1.42 for predicting no change", "least_change_taken_as_resolved": "0.95 eV"}}}, "warnings": ["Nothing tests how far the two crystals would react in time, or whether this interface could be grown. Other faces, endings or oxygen contents can give very different values."], "caution": "Some of these results are doubtful; see the notes after them.", "substrate": {"formula": "InGaO3", "space_group": "P6_3/mmc", "lattice_lengths_A": [3.322, 3.322, 12.027], "face": "(0001)", "cells_in_the_ending": 2, "outer_planes_before_relaxing": "GaO, O₂ at 2.0 Å", "on_the_relaxed_bare_face": "each element's outermost atom lies at a depth of 0.0 Å for O, 0.7 Å for Ga and 3.5 Å for In", "hse06_gap_eV": 3.3, "r2scan_rvv10_gap_without_spin_orbit_coupling_eV": 2.19, "spin_orbit_coupling_included": true, "bare_ionisation_energy_eV": 8.01, "bare_electron_affinity_eV": 4.71}, "film": {"formula": "Ba5Ta4O15", "space_group": "P-3m1", "lattice_lengths_A": [5.779, 5.779, 11.782], "face": "(0001)", "cells_in_the_ending": 1, "outer_planes_before_relaxing": "Ba, O₃ at 0.5 Å, Ta at 1.4 Å, BaO₃ at 2.8 Å", "on_the_relaxed_bare_face": "each element's outermost atom lies at a depth of 0.0 Å for Ba, 0.3 Å for O and 1.2 Å for Ta", "note": "The lattice lengths are the unstrained crystal's, and the bare levels the strained film's.", "hse06_gap_eV": 4.35, "r2scan_rvv10_gap_without_spin_orbit_coupling_eV": 3.53, "spin_orbit_coupling_included": true, "bare_ionisation_energy_eV": 5.74, "bare_electron_affinity_eV": 1.39}, "fit": "2 cells of Ba₅Ta₄O₁₅(0001) on 6 of InGaO₃(0001), with [11-20] along [01-10], in 57.3 Å² and 186 atoms; the film is strained by −0.4% and −0.4% in the plane and +0.5% along its normal", "values": {"valence_offset_eV": 3.07, "conduction_offset_eV": 4.12, "work_of_separation_J_per_m2": 0.26, "shortest_distance_across_A": 2.96, "interface_dipole_eV": 0.8, "alignment": "staggered (type II), with the lower conduction edge in InGaO₃ and the higher valence edge in Ba₅Ta₄O₁₅"}, "standard_errors": {"valence_offset_eV": 0.2, "conduction_offset_eV": 0.2, "interface_dipole_eV": 0.2}, "definitions": {"valence_offset_eV": "The film's valence edge less the substrate's.", "conduction_offset_eV": "The film's conduction edge less the substrate's.", "work_of_separation_J_per_m2": "The energy to part the interface into two relaxed slabs, with the film still strained.", "shortest_distance_across_A": "The shortest distance between an atom of the substrate and one of the film.", "interface_dipole_eV": "How far joining raises the film's levels against the substrate's, from where a common vacuum level puts them.", "standard_errors": "Rough allowances for tied endings, a field in a slab, charge in r²SCAN's bands or a semimetal's gap on the k-mesh. They aren't statistical, and leave out the method's own error."}, "search": ["the learned potential PET-MAD, with D3's dispersion, relaxed 32 placings, and has a work of separation of 0.67 J/m² for this one", "InGaO₃(0001) is made neutral by a partly filled outer plane, and ends, before relaxing and in 2 cells of its face, in GaO, O₂ at 2.0 Å", "Ba₅Ta₄O₁₅ ends, before relaxing and in one cell of its face, in Ba, O₃ at 0.5 Å, Ta at 1.4 Å, BaO₃ at 2.8 Å"], "other_endings": [], "bonding": "shortest distance across 2.96 Å (Ba–O, the film's atom first); contacts within 1.17 times their covalent radii and 0.7 Å of both atoms' shortest: Ba–O 5.2 per nm² at 2.96–3.10 Å, Ba–Ga 1.7 per nm² at 3.49 Å", "structure": {"cell_A": [[-4.982, -2.877, 0.0], [4.982, -8.63, 0.0], [0.0, 0.0, 57.6]], "symbols": "Ga O O O In In O O Ga O Ga O O O In In O O Ga O Ga O O O In In O O O Ga Ga O O O In In O O Ga O Ga O O O In In O O Ga O Ga O O O In In O O O Ga Ga O O O In In O O Ga O Ga O O O In In O O Ga O Ga O O O In In O O O Ga Ba O O O Ta Ba O O O Ta Ba O O O Ta O O O Ba Ta O O O Ba Ba O O O Ta Ba O O O Ta Ba O O O Ta O O O Ba Ta O O O Ba Ba O O O Ta Ba O O O Ta Ba O O O Ta O O O Ba Ta O O O Ba Ba O O O Ta Ba O O O Ta Ba O O O Ta O O O Ba Ta O O O Ba", "substrate_atoms": 90, "positions_from_the_learned_potential_A": [[0.37, -7.46, 7.83], [-0.4, -5.99, 7.13], [1.62, -4.82, 9.7], [0.04, -7.65, 9.62], [3.28, -5.78, 10.65], [0.03, -5.73, 10.81], [-0.01, -3.84, 11.82], [-1.65, -6.7, 11.74], [-0.0, -3.84, 13.73], [-1.66, -8.63, 13.73], [-1.66, -6.71, 13.73], [-0.0, -5.75, 13.73], [-0.0, -3.84, 15.69], [-1.66, -6.71, 15.69], [-1.66, -8.63, 16.74], [-0.0, -5.75, 16.74], [1.66, -4.79, 17.79], [-0.0, -7.67, 17.79], [1.66, -4.79, 19.75], [-1.66, -8.63, 19.75], [-0.0, -7.67, 19.75], [-0.0, -5.75, 19.75], [1.61, -4.85, 21.68], [0.06, -7.64, 21.78], [3.3, -5.74, 22.58], [-0.01, -5.81, 22.86], [0.27, -4.02, 23.91], [-1.86, -6.66, 23.78], [2.72, -5.29, 26.1], [1.77, -4.01, 25.19], [-1.29, -4.58, 7.83], [-2.06, -3.11, 7.13], [-0.04, -1.94, 9.7], [-1.62, -4.77, 9.62], [1.62, -2.9, 10.65], [-1.63, -2.86, 10.81], [3.31, -9.59, 11.82], [-3.31, -3.83, 11.74], [-1.66, -0.96, 13.73], [1.66, -2.88, 13.73], [-3.32, -3.84, 13.73], [-1.66, -2.88, 13.73], [-1.66, -0.96, 15.69], [-3.32, -3.84, 15.69], [1.66, -2.88, 16.74], [-1.66, -2.88, 16.74], [-0.0, -1.92, 17.79], [-1.66, -4.79, 17.79], [-0.0, -1.92, 19.75], [1.66, -2.88, 19.75], [-1.66, -4.79, 19.75], [-1.66, -2.88, 19.75], [-0.05, -1.96, 21.68], [-1.61, -4.73, 21.77], [1.63, -2.85, 22.52], [-1.67, -2.92, 22.9], [-1.35, -1.15, 23.96], [-3.52, -3.77, 23.84], [1.12, -2.53, 26.08], [0.18, -1.12, 25.32], [-2.95, -1.71, 7.83], [1.26, -8.86, 7.13], [3.28, -7.69, 9.7], [1.7, -10.52, 9.62], [4.94, -8.65, 10.65], [1.69, -8.61, 10.81], [1.65, -6.72, 11.82], [0.01, -9.58, 11.74], [1.66, -6.71, 13.73], [0.0, 0.0, 13.73], [-0.0, -9.59, 13.73], [1.66, -8.63, 13.73], [1.66, -6.71, 15.69], [-0.0, -9.59, 15.69], [0.0, 0.0, 16.74], [1.66, -8.63, 16.74], [3.32, -7.67, 17.79], [1.66, -10.55, 17.79], [3.32, -7.67, 19.75], [0.0, 0.0, 19.75], [1.66, -10.55, 19.75], [1.66, -8.63, 19.75], [3.28, -7.72, 21.69], [1.7, -10.49, 21.79], [4.96, -8.6, 22.59], [1.67, -8.68, 22.94], [1.97, -6.87, 23.97], [-0.18, -9.53, 23.88], [4.21, -8.33, 26.14], [3.48, -6.81, 25.35], [-0.59, -9.17, 50.47], [1.89, -7.69, 50.13], [-0.57, -0.55, 50.13], [-3.12, -1.99, 50.13], [-3.92, -3.41, 49.28], [2.72, -9.17, 48.11], [0.22, -10.58, 47.81], [2.75, -6.29, 47.81], [0.22, -7.76, 47.81], [-0.6, -9.17, 46.76], [-3.92, -3.41, 45.53], [1.06, -9.17, 45.53], [3.56, -7.73, 45.53], [-1.43, -7.73, 45.53], [2.72, -9.17, 44.31], [1.9, -7.74, 43.28], [-0.62, -0.54, 43.26], [-3.07, -1.97, 43.27], [-0.6, -9.17, 43.02], [-3.92, -3.41, 41.82], [0.25, -10.62, 40.96], [2.69, -6.31, 40.95], [0.26, -7.72, 40.95], [2.72, -9.17, 40.42], [-0.59, -9.17, 38.81], [1.88, -7.72, 38.26], [-0.56, -0.53, 38.27], [-3.13, -1.99, 38.27], [-3.92, -3.42, 37.4], [2.73, -9.17, 36.2], [0.23, -10.6, 35.94], [2.75, -6.29, 35.95], [0.22, -7.74, 35.95], [-0.6, -9.17, 34.91], [-3.92, -3.41, 33.69], [1.06, -9.17, 33.69], [3.56, -7.73, 33.69], [-1.43, -7.73, 33.69], [2.72, -9.17, 32.41], [1.82, -7.78, 31.44], [-0.61, -0.46, 31.43], [-3.02, -2.01, 31.44], [-0.62, -9.17, 31.05], [-3.89, -3.39, 29.93], [0.53, -10.49, 29.1], [2.64, -6.65, 29.1], [-0.04, -7.53, 29.07], [2.81, -9.16, 28.43], [-0.59, -3.42, 50.47], [-3.09, -4.82, 50.13], [-0.57, -6.3, 50.13], [1.86, -4.87, 50.13], [1.06, -6.29, 49.28], [-2.26, -6.29, 48.11], [0.22, -4.83, 47.81], [-2.23, -3.41, 47.81], [0.22, -2.0, 47.81], [-0.6, -3.41, 46.76], [1.06, -6.29, 45.53], [1.06, -3.42, 45.53], [-1.43, -4.85, 45.53], [-1.43, -1.98, 45.53], [-2.26, -6.29, 44.31], [-3.08, -4.86, 43.28], [-0.62, -6.3, 43.26], [1.91, -4.84, 43.27], [-0.6, -3.41, 43.02], [1.06, -6.29, 41.82], [0.25, -4.86, 40.96], [-2.29, -3.43, 40.95], [0.26, -1.96, 40.95], [-2.26, -6.29, 40.42], [-0.59, -3.42, 38.81], [-3.1, -4.84, 38.26], [-0.56, -6.28, 38.27], [1.86, -4.86, 38.27], [1.07, -6.29, 37.4], [-2.26, -6.29, 36.2], [0.23, -4.85, 35.94], [-2.23, -3.41, 35.95], [0.22, -1.99, 35.95], [-0.6, -3.42, 34.91], [1.06, -6.29, 33.69], [1.06, -3.42, 33.69], [-1.43, -4.85, 33.69], [-1.43, -1.98, 33.69], [-2.25, -6.29, 32.41], [-3.13, -4.89, 31.43], [-0.6, -6.23, 31.44], [1.96, -4.87, 31.42], [-0.58, -3.41, 31.05], [1.03, -6.32, 29.92], [0.51, -4.77, 29.07], [-2.29, -3.66, 29.07], [0.04, -1.77, 29.1], [-2.35, -6.3, 28.39]], "relaxed_positions_A": [[0.37, -7.46, 7.83], [-0.4, -5.99, 7.13], [1.62, -4.82, 9.7], [0.04, -7.65, 9.62], [3.28, -5.78, 10.65], [0.03, -5.73, 10.81], [-0.01, -3.84, 11.82], [-1.65, -6.7, 11.74], [0.0, -3.84, 13.73], [-1.66, -8.63, 13.73], [-1.66, -6.71, 13.73], [0.0, -5.75, 13.73], [0.0, -3.84, 15.69], [-1.66, -6.71, 15.69], [-1.66, -8.63, 16.74], [0.0, -5.75, 16.74], [1.66, -4.79, 17.79], [0.0, -7.67, 17.79], [1.66, -4.79, 19.75], [-1.66, -8.63, 19.75], [0.0, -7.67, 19.75], [0.0, -5.75, 19.75], [1.61, -4.85, 21.66], [0.05, -7.65, 21.76], [3.29, -5.73, 22.61], [0.01, -5.83, 22.89], [0.27, -4.02, 23.91], [-1.86, -6.66, 23.77], [2.72, -5.29, 26.07], [1.77, -3.99, 25.22], [-1.29, -4.58, 7.83], [-2.06, -3.11, 7.13], [-0.04, -1.94, 9.7], [-1.62, -4.77, 9.62], [1.62, -2.9, 10.65], [-1.63, -2.86, 10.81], [3.31, -9.59, 11.82], [-3.31, -3.83, 11.74], [-1.66, -0.96, 13.73], [1.66, -2.88, 13.73], [-3.32, -3.84, 13.73], [-1.66, -2.88, 13.73], [-1.66, -0.96, 15.69], [-3.32, -3.84, 15.69], [1.66, -2.88, 16.74], [-1.66, -2.88, 16.74], [0.0, -1.92, 17.79], [-1.66, -4.79, 17.79], [0.0, -1.92, 19.75], [1.66, -2.88, 19.75], [-1.66, -4.79, 19.75], [-1.66, -2.88, 19.75], [-0.05, -1.95, 21.67], [-1.62, -4.74, 21.75], [1.63, -2.84, 22.55], [-1.67, -2.94, 22.91], [-1.4, -1.14, 23.94], [-3.52, -3.77, 23.84], [1.13, -2.51, 26.06], [0.19, -1.1, 25.38], [-2.95, -1.71, 7.83], [1.26, -8.86, 7.13], [3.28, -7.69, 9.7], [1.7, -10.52, 9.62], [4.94, -8.65, 10.65], [1.69, -8.61, 10.81], [1.65, -6.72, 11.82], [0.01, -9.58, 11.74], [1.66, -6.71, 13.73], [0.0, 0.0, 13.73], [0.0, -9.59, 13.73], [1.66, -8.63, 13.73], [1.66, -6.71, 15.69], [0.0, -9.59, 15.69], [0.0, 0.0, 16.74], [1.66, -8.63, 16.74], [3.32, -7.67, 17.79], [1.66, -10.55, 17.79], [3.32, -7.67, 19.75], [0.0, 0.0, 19.75], [1.66, -10.55, 19.75], [1.66, -8.63, 19.75], [3.28, -7.71, 21.68], [1.69, -10.5, 21.77], [4.94, -8.6, 22.62], [1.68, -8.7, 22.95], [1.93, -6.86, 23.95], [-0.19, -9.53, 23.88], [4.21, -8.33, 26.11], [3.49, -6.8, 25.39], [-0.57, -9.16, 50.33], [1.9, -7.68, 50.0], [-0.55, -0.53, 50.0], [-3.1, -1.98, 50.0], [-3.9, -3.4, 49.15], [2.74, -9.15, 47.97], [0.23, -10.57, 47.67], [2.77, -6.28, 47.67], [0.24, -7.74, 47.68], [-0.58, -9.15, 46.63], [-3.9, -3.4, 45.4], [1.08, -9.15, 45.4], [3.57, -7.72, 45.4], [-1.41, -7.72, 45.4], [2.74, -9.15, 44.17], [1.92, -7.72, 43.14], [-0.6, -0.53, 43.13], [-3.06, -1.95, 43.14], [-0.58, -9.15, 42.89], [-3.9, -3.4, 41.69], [0.27, -10.6, 40.83], [2.71, -6.29, 40.81], [0.28, -7.7, 40.82], [2.74, -9.15, 40.28], [-0.58, -9.15, 38.67], [1.9, -7.7, 38.13], [-0.54, -0.51, 38.14], [-3.11, -1.97, 38.14], [-3.9, -3.4, 37.27], [2.74, -9.15, 36.07], [0.24, -10.59, 35.81], [2.76, -6.27, 35.82], [0.24, -7.72, 35.82], [-0.58, -9.15, 34.78], [-3.9, -3.4, 33.55], [1.08, -9.15, 33.55], [3.57, -7.72, 33.56], [-1.41, -7.72, 33.55], [2.74, -9.15, 32.33], [1.87, -7.77, 31.29], [-0.61, -0.47, 31.29], [-3.01, -1.98, 31.3], [-0.59, -9.15, 30.99], [-3.88, -3.38, 29.83], [0.47, -10.51, 28.99], [2.69, -6.52, 28.98], [0.08, -7.58, 28.95], [2.8, -9.14, 28.58], [-0.57, -3.4, 50.33], [-3.08, -4.8, 50.0], [-0.55, -6.28, 50.0], [1.88, -4.86, 50.0], [1.08, -6.28, 49.15], [-2.24, -6.28, 47.97], [0.23, -4.81, 47.67], [-2.21, -3.4, 47.67], [0.24, -1.99, 47.68], [-0.58, -3.4, 46.63], [1.08, -6.28, 45.4], [1.08, -3.4, 45.4], [-1.41, -4.84, 45.4], [-1.41, -1.96, 45.4], [-2.24, -6.28, 44.17], [-3.06, -4.85, 43.14], [-0.6, -6.28, 43.13], [1.93, -4.83, 43.14], [-0.58, -3.4, 42.89], [1.08, -6.28, 41.69], [0.27, -4.85, 40.83], [-2.28, -3.41, 40.81], [0.28, -1.95, 40.82], [-2.24, -6.27, 40.28], [-0.58, -3.4, 38.67], [-3.09, -4.83, 38.13], [-0.54, -6.27, 38.14], [1.87, -4.85, 38.14], [1.08, -6.28, 37.27], [-2.24, -6.28, 36.07], [0.24, -4.83, 35.81], [-2.22, -3.4, 35.82], [0.24, -1.97, 35.82], [-0.58, -3.4, 34.78], [1.08, -6.28, 33.55], [1.08, -3.4, 33.55], [-1.41, -4.84, 33.56], [-1.41, -1.96, 33.55], [-2.24, -6.28, 32.33], [-3.09, -4.88, 31.29], [-0.6, -6.23, 31.29], [1.97, -4.84, 31.28], [-0.57, -3.4, 30.98], [1.06, -6.29, 29.82], [0.44, -4.79, 28.95], [-2.27, -3.57, 28.95], [0.11, -1.8, 28.97], [-2.28, -6.28, 28.54]], "largest_force_eV_per_A": 0.032}, "notes_on_the_results": {"warnings": ["The slab of InGaO₃ carries a field, by which its levels are put 0.32 eV lower at the interface than in its middle. The values are less sure for that.", "InGaO₃'s bare levels, and so the dipole, are those of its partly filled plane, and may be far from a real surface's. So may the line-up, where the crystals hardly bond.", "In r²SCAN's narrower gaps the two crystals' bands overlap, so charge that passes between them may make the offsets too small.", "The joined cell has rearranged, moving an atom of Ga in InGaO₃ by 1.6 Å, and another search could end elsewhere."]}, "run_times": ["structure search with the learned potential PET-MAD and D3 (186 atoms): 990 s on 16 vCPUs (AMD EPYC).", "r²SCAN+rVV10 potentials and edges of a bulk crystal in our DFT code, 2 runs (10 to 24 atoms): 6 s each on 16 vCPUs (AMD EPYC).", "HSE06 band edges of a bulk crystal in our DFT code (10 atoms): 8 s on 16 vCPUs (AMD EPYC).", "HSE06 band edges of a bulk crystal in our DFT code (24 atoms): 8 s on 60 vCPUs (AMD EPYC).", "r²SCAN+rVV10 relaxation of a slab in our DFT code, 3 runs (90 to 186 atoms): 164 to 900 s each on 16 vCPUs (Intel Xeon).", "r²SCAN+rVV10 single point of a slab in our DFT code, 3 runs (90 to 186 atoms): 36 to 210 s each on 16 vCPUs (AMD EPYC, Intel Xeon)."]}